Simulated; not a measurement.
{"series": "Paramagnetic pairs with a vacancy of O in hexagonal La₂O₃, at the charge +2", "what_changes": "its partner (a small v is a vacancy)", "about": "These values are gathered from the members' own records, and the series may have further members that aren't given here. A pair of members is compared in the methods that have both. The methods disagree on it if two put it in opposite orders, each by more than any stated margin, and it's otherwise too close to tell if one is within that margin. Signs are counted likewise. A percentage is null where the mean size is within the margin. Agreement between methods doesn't show that they're right.", "quantities": [{"quantity": "the principal hyperfine coupling of ¹³⁹La, for the shell and along the axis where it's largest in HSE06, in MHz", "methods_and_checks": ["These are calculated by DFT in VASP, in HSE06, a dielectric-dependent PBE0, r²SCAN and PBEsol, all at HSE06's static structure, with no spin–orbit coupling. Even in the hybrids, a small isotropic part can be off by tens of per cent or more for that reason, as each record's tests on radicals show. Each cell has one k-point. For the same spin density a coupling goes as 1/S. Against measured couplings, HSE06's median error in size was 7% for nuclei other than transition-metal guests' own, which passed our check, and 39% for those, which missed it: d³ and d⁵ ions were too small, and the d⁷ and d⁸ ions of Co, Ni and Cu too large."], "members": [{"member": "Hf_La, S = 1/2", "note": "on site 2 of O's 2 kinds (4 La at a mean 2.39 Å in the crystal)", "HSE06": 301.0, "DD-PBE0": 300.0, "r²SCAN": 300.0}, {"member": "Si_La, S = 1/2", "note": "on site 1 of O's 2 kinds (6 La at a mean 2.73 Å in the crystal)", "HSE06": 323.0, "DD-PBE0": 322.0, "r²SCAN": 345.0}, {"member": "Zr_La, S = 1/2", "note": "on site 2 of O's 2 kinds (4 La at a mean 2.39 Å in the crystal); a small coupling of Zr is rough", "HSE06": 285.0, "DD-PBE0": 284.0, "r²SCAN": 286.0}]}, {"quantity": "the principal hyperfine coupling of ¹⁷O, for the shell and along the axis where it's largest in HSE06, in MHz", "methods_and_checks": ["These are calculated by DFT in VASP, in HSE06, a dielectric-dependent PBE0, r²SCAN and PBEsol, all at HSE06's static structure, with no spin–orbit coupling. Even in the hybrids, a small isotropic part can be off by tens of per cent or more for that reason, as each record's tests on radicals show. Each cell has one k-point. For the same spin density a coupling goes as 1/S. Against measured couplings, HSE06's median error in size was 7% for nuclei other than transition-metal guests' own, which passed our check, and 39% for those, which missed it: d³ and d⁵ ions were too small, and the d⁷ and d⁸ ions of Co, Ni and Cu too large."], "members": [{"member": "Hf_La, S = 1/2", "note": "on site 2 of O's 2 kinds (4 La at a mean 2.39 Å in the crystal)", "HSE06": -7.91, "DD-PBE0": -7.9, "r²SCAN": -8.46, "PBEsol": -5.27}, {"member": "Si_La, S = 1/2", "note": "on site 1 of O's 2 kinds (6 La at a mean 2.73 Å in the crystal)", "HSE06": -9.24, "DD-PBE0": -9.28, "r²SCAN": -9.96, "PBEsol": -9.05}, {"member": "Zr_La, S = 1/2", "note": "on site 2 of O's 2 kinds (4 La at a mean 2.39 Å in the crystal); a small coupling of Zr is rough", "HSE06": -7.8, "DD-PBE0": -7.81, "r²SCAN": -8.17, "PBEsol": -7.52}], "agreement": {"margin": 1.0, "all methods": {"on_each_member's_sign": {"agree": 3, "disagree": 0}, "on_each_pair's_order": {"agree": 2, "disagree": 0, "too_close_to_tell": 1}}, "DD-PBE0 against HSE06": {"on_each_member's_sign": {"agree": 3, "disagree": 0}, "on_each_pair's_order": {"agree": 2, "disagree": 0, "too_close_to_tell": 1}, "mean_difference": -0.0133, "mean_absolute_difference_as_percent_of_the_mean_size": 0.2, "mean_absolute_difference_in_changes_between_members_as_percent_of_their_mean_size": null}, "r²SCAN against HSE06": {"on_each_member's_sign": {"agree": 3, "disagree": 0}, "on_each_pair's_order": {"agree": 2, "disagree": 0, "too_close_to_tell": 1}, "mean_difference": -0.547, "mean_absolute_difference_as_percent_of_the_mean_size": 6.6, "mean_absolute_difference_in_changes_between_members_as_percent_of_their_mean_size": null}, "PBEsol against HSE06": {"on_each_member's_sign": {"agree": 3, "disagree": 0}, "on_each_pair's_order": {"agree": 2, "disagree": 0, "too_close_to_tell": 1}, "mean_difference": 1.04, "mean_absolute_difference_as_percent_of_the_mean_size": 12.5, "mean_absolute_difference_in_changes_between_members_as_percent_of_their_mean_size": null}}}]}